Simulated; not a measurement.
{"material": "P-3m1 La₂O₃(0001) on F-43m BeS(110)", "family": "junctions of semiconductors and insulators", "design": {"substrate": "BeS", "film": "La2O3", "fit": 1}, "method": "One abrupt interface between two stoichiometric slabs in vacuum, at 0 K, with the film strained to the substrate. Indices are on the axes of each space group's standard setting. Each crystal was relaxed beforehand in r²SCAN+rVV10 in VASP. The learned potential PET-MAD ranked its faces and endings, and with D3 chose the arrangement, and but for magnetic metals and some other magnets set the film's thinning and inner displacements and each slab's far face, which DFT holds as they are. r²SCAN+rVV10 in our DFT code (PAW, 480 eV, dipole correction) relaxed up to 6 Å on each side of the interface, and the same atoms of each slab alone, for up to three pairs of endings. The values are those of the pair with the highest work of separation less the cost of its two cuts, which is the potential's less what the bare slabs gain in DFT. Band edges are those of the unstrained bulk crystals in HSE06, plus any spin–orbit shift from r²SCAN in VASP, lined up by the atoms' potentials in each slab's middle, and followed to the interface along any field there.", "check_against_measurements": {"summary": "The valence offsets were compared with published measurements on 103 pairs, whatever face was measured, and the conduction offsets on 40, many of them derived from measured gaps. They were 0.91 and 0.93 eV off (root mean square). Half of the valence offsets were within 0.38 eV, but 19 missed by over 1 eV, and the worst by 3.9 eV. Sorted afterwards, those with a face that is said to be made neutral by a partly filled plane, or with a warning of a field, did no better than predicting no change, and those with a gap of over 6 eV were about 1.2 eV off. The work and the dipole are unchecked. About a fifth of the library was added after this comparison: most of its magnets, ordered alloys and semimetals, every crystal of over 24 atoms, and those with Pr, Nd or a noble gas.", "properties": {"valence offset": {"bar": "missed, with a mean error in a change of 0.92 eV, against a bar of 0.35 and 1.76 for predicting no change", "least_change_taken_as_resolved": "0.95 eV"}, "conduction offset": {"bar": "missed, with a mean error in a change of 0.70 eV, against a bar of 0.35 and 1.42 for predicting no change", "least_change_taken_as_resolved": "0.95 eV"}}}, "known_limit": "Our DFT code often warns that a k-mesh, which is shifted off Γ, lacks the crystal's symmetry. For 107 bulk crystals with that warning, the HSE06 gaps were within 0.1 eV of VASP's. Its effect on the slabs is untested.", "warnings": ["Nothing tests how far the two crystals would react in time, or whether this interface could be grown. Other faces, endings or oxygen contents can give very different values."], "substrate": {"formula": "BeS", "space_group": "F-43m", "lattice_lengths_A": [4.865, 4.865, 4.865], "face": "(110)", "cells_in_the_ending": 1, "outer_planes_before_relaxing": "BeS, BeS at 1.7 Å", "on_the_relaxed_bare_face": "each element's outermost atom lies at a depth of 0.0 Å for S and 0.5 Å for Be", "hse06_gap_eV": 4.08, "r2scan_rvv10_gap_without_spin_orbit_coupling_eV": 3.53, "spin_orbit_coupling_included": false, "bare_ionisation_energy_eV": 7.17, "bare_electron_affinity_eV": 3.1}, "film": {"formula": "La2O3", "space_group": "P-3m1", "lattice_lengths_A": [3.924, 3.924, 6.077], "face": "(0001)", "cells_in_the_ending": 1, "outer_planes_before_relaxing": "O, La at 0.7 Å, O at 2.1 Å", "on_the_relaxed_bare_face": "each element's outermost atom lies at a depth of 0.0 Å for O and 0.6 Å for La", "note": "The lattice lengths are the unstrained crystal's, and the bare levels the strained film's.", "hse06_gap_eV": 5.27, "r2scan_rvv10_gap_without_spin_orbit_coupling_eV": 4.18, "spin_orbit_coupling_included": true, "bare_ionisation_energy_eV": 6.35, "bare_electron_affinity_eV": 1.08}, "fit": "5 cells of La₂O₃(0001) on 4 of BeS(110), with [1-100] along [1-10], in 66.9 Å² and 163 atoms; the film is strained by +1.2% and −0.8% in the plane and −0.1% along its normal", "values": {"valence_offset_eV": -1.28, "conduction_offset_eV": -0.08, "work_of_separation_J_per_m2": 1.36, "shortest_distance_across_A": 1.56, "interface_dipole_eV": -2.1, "alignment": "between types I and II, as the two conduction edges are nearly level"}, "standard_errors": {}, "definitions": {"valence_offset_eV": "The film's valence edge less the substrate's.", "conduction_offset_eV": "The film's conduction edge less the substrate's.", "work_of_separation_J_per_m2": "The energy to part the interface into two relaxed slabs, with the film still strained.", "shortest_distance_across_A": "The shortest distance between an atom of the substrate and one of the film.", "interface_dipole_eV": "How far joining raises the film's levels against the substrate's, from where a common vacuum level puts them."}, "search": ["the learned potential PET-MAD, with D3's dispersion, relaxed 32 placings, and has a work of separation of 1.55 J/m² for this one", "BeS ends, before relaxing and in one cell of its face, in BeS, BeS at 1.7 Å", "La₂O₃ ends, before relaxing and in one cell of its face, in O, La at 0.7 Å, O at 2.1 Å"], "other_endings": [], "bonding": "shortest distance across 1.56 Å (O–Be, the film's atom first); contacts within 1.17 times their covalent radii and 0.7 Å of both atoms' shortest: O–Be 4.5 per nm² at 1.56–1.57 Å, La–S 9.0 per nm² at 2.87–3.56 Å", "structure": {"cell_A": [[-6.88, 0.0, 0.0], [-3.44, -9.729, 0.0], [0.0, 0.0, 50.4]], "symbols": "Be S Be S Be S Be S Be S Be S Be S Be S Be S Be S Be S Be S Be S Be S Be S Be S Be S Be S Be S Be S Be S Be S Be S Be S Be S Be S Be S Be S Be S Be S Be S Be S Be S Be S Be S Be S Be S Be S Be S Be S Be S Be S Be S Be S O La O La O O La O La O O La O La O O La O La O O La O La O O La O La O O La O La O O La O La O O La O La O O La O La O O La O La O O La O La O O La O La O O La O La O O La O La O", "substrate_atoms": 88, "positions_from_the_learned_potential_A": [[-6.88, -5.2, 7.85], [-5.16, -1.27, 7.36], [-5.16, -2.43, 9.11], [-6.88, -3.64, 9.16], [-6.88, -4.87, 10.89], [-5.16, -1.22, 10.86], [-5.16, -2.43, 12.59], [-6.88, -3.65, 12.59], [-6.88, -4.86, 14.31], [-5.16, -1.22, 14.31], [-5.16, -2.43, 16.03], [-6.88, -3.65, 16.03], [-6.88, -4.86, 17.75], [-5.16, -1.22, 17.75], [-5.16, -2.43, 19.47], [-6.88, -3.65, 19.47], [-6.88, -4.86, 21.18], [-5.16, -1.23, 21.19], [-5.16, -2.46, 22.92], [-6.88, -3.64, 22.89], [-6.78, -4.76, 24.68], [-5.21, -1.13, 24.66], [-3.44, -5.2, 7.85], [-1.72, -1.27, 7.36], [-1.72, -2.43, 9.11], [-3.44, -3.64, 9.16], [-3.44, -4.87, 10.89], [-1.72, -1.22, 10.86], [-1.72, -2.43, 12.59], [-3.44, -3.65, 12.59], [-3.44, -4.86, 14.31], [-1.72, -1.22, 14.31], [-1.72, -2.43, 16.03], [-3.44, -3.65, 16.03], [-3.44, -4.86, 17.75], [-1.72, -1.22, 17.75], [-1.72, -2.43, 19.47], [-3.44, -3.65, 19.47], [-3.45, -4.84, 21.22], [-1.72, -1.23, 21.17], [-1.73, -2.49, 22.86], [-3.44, -3.68, 23.02], [-3.39, -5.1, 24.81], [-1.76, -1.23, 24.52], [-3.44, -0.34, 7.85], [-5.16, -6.14, 7.36], [-5.16, -7.3, 9.11], [-6.88, -8.51, 9.16], [-3.44, -0.0, 10.89], [-5.16, -6.09, 10.86], [-5.16, -7.3, 12.59], [-6.88, -8.51, 12.59], [-3.44, 0.0, 14.31], [-5.16, -6.08, 14.31], [-5.16, -7.3, 16.03], [-6.88, -8.51, 16.03], [-3.44, 0.0, 17.75], [-5.16, -6.08, 17.75], [-5.16, -7.3, 19.47], [-6.88, -8.51, 19.47], [-3.44, -0.03, 21.12], [-5.16, -6.06, 21.14], [-5.14, -7.29, 22.82], [-6.88, -8.49, 22.8], [-3.47, -0.31, 24.05], [-5.19, -6.15, 24.5], [-6.88, -0.34, 7.85], [-8.6, -6.14, 7.36], [-8.6, -7.3, 9.11], [-3.44, -8.51, 9.16], [-6.88, -0.0, 10.89], [-8.6, -6.09, 10.86], [-8.6, -7.3, 12.59], [-3.44, -8.51, 12.59], [-6.88, 0.0, 14.31], [-8.6, -6.08, 14.31], [-8.6, -7.3, 16.03], [-3.44, -8.51, 16.03], [-6.88, 0.0, 17.75], [-8.6, -6.08, 17.75], [-8.6, -7.3, 19.47], [-3.44, -8.51, 19.47], [-6.87, -0.01, 21.19], [-8.61, -6.06, 21.19], [-8.61, -7.28, 22.89], [-3.44, -8.49, 22.88], [-3.57, -9.56, 24.69], [-8.5, -6.25, 24.68], [-1.0, -1.1, 43.04], [-6.72, -3.05, 42.42], [-5.61, -1.1, 40.89], [-1.06, -1.1, 39.4], [-6.77, -3.04, 38.72], [-1.07, -1.1, 36.96], [-6.78, -3.04, 36.3], [-5.64, -1.1, 34.82], [-1.07, -1.1, 33.33], [-6.78, -3.05, 32.67], [-1.11, -1.12, 30.95], [-6.8, -3.05, 30.23], [-6.21, -1.15, 28.55], [-1.34, -1.06, 27.35], [-6.75, -3.91, 25.99], [-4.44, -3.05, 43.04], [-3.28, -4.99, 42.42], [-2.17, -3.04, 40.89], [-4.5, -3.05, 39.4], [-3.33, -4.99, 38.72], [-4.51, -3.04, 36.96], [-3.34, -4.99, 36.3], [-2.2, -3.05, 34.82], [-4.51, -3.05, 33.33], [-3.34, -4.99, 32.67], [-4.48, -2.98, 30.88], [-3.4, -4.96, 30.24], [-1.97, -3.16, 28.72], [-4.83, -3.02, 27.08], [-3.42, -4.64, 26.3], [-4.44, -6.94, 43.04], [-3.28, -8.88, 42.42], [-9.05, -6.94, 40.89], [-4.5, -6.94, 39.4], [-3.33, -8.88, 38.72], [-4.51, -6.94, 36.96], [-3.34, -8.88, 36.3], [-9.08, -6.94, 34.82], [-4.51, -6.94, 33.33], [-3.34, -8.88, 32.67], [-4.53, -6.9, 30.92], [-3.39, -8.89, 30.23], [-2.72, -7.01, 28.48], [-4.69, -6.95, 27.19], [-3.65, -8.92, 26.11], [-7.88, -4.99, 43.04], [-6.72, -6.94, 42.42], [-5.61, -4.99, 40.89], [-7.94, -4.99, 39.4], [-6.77, -6.94, 38.72], [-7.95, -4.99, 36.96], [-6.78, -6.94, 36.3], [-5.64, -4.99, 34.82], [-7.95, -4.99, 33.33], [-6.78, -6.94, 32.67], [-7.96, -5.08, 30.8], [-6.71, -6.96, 30.17], [-5.47, -4.73, 28.72], [-8.19, -5.05, 27.35], [-6.97, -7.07, 27.64], [-7.88, -8.88, 43.04], [-3.28, -1.1, 42.42], [-5.61, -8.88, 40.89], [-7.94, -8.88, 39.4], [-3.33, -1.1, 38.72], [-7.95, -8.88, 36.96], [-3.34, -1.1, 36.3], [-5.64, -8.89, 34.82], [-7.95, -8.88, 33.33], [-3.34, -1.1, 32.67], [-7.9, -8.89, 30.74], [-3.3, -1.1, 30.19], [-5.2, -8.91, 28.75], [-8.34, -8.84, 27.12], [-3.64, -0.98, 27.6]], "relaxed_positions_A": [[-6.88, -5.2, 7.85], [-5.16, -1.27, 7.36], [-5.16, -2.43, 9.11], [-6.88, -3.64, 9.16], [-6.88, -4.87, 10.89], [-5.16, -1.22, 10.86], [-5.16, -2.43, 12.59], [-6.88, -3.65, 12.59], [-6.88, -4.86, 14.31], [-5.16, -1.22, 14.31], [-5.16, -2.43, 16.03], [-6.88, -3.65, 16.03], [-6.88, -4.86, 17.75], [-5.16, -1.22, 17.75], [-5.16, -2.43, 19.47], [-6.88, -3.65, 19.47], [-6.88, -4.86, 21.19], [-5.16, -1.23, 21.19], [-5.17, -2.46, 22.92], [-6.88, -3.64, 22.9], [-6.77, -4.74, 24.7], [-5.22, -1.14, 24.67], [-3.44, -5.2, 7.85], [-1.72, -1.27, 7.36], [-1.72, -2.43, 9.11], [-3.44, -3.64, 9.16], [-3.44, -4.87, 10.89], [-1.72, -1.22, 10.86], [-1.72, -2.43, 12.59], [-3.44, -3.65, 12.59], [-3.44, -4.86, 14.31], [-1.72, -1.22, 14.31], [-1.72, -2.43, 16.03], [-3.44, -3.65, 16.03], [-3.44, -4.86, 17.75], [-1.72, -1.22, 17.75], [-1.72, -2.43, 19.47], [-3.44, -3.65, 19.47], [-3.45, -4.84, 21.23], [-1.72, -1.23, 21.17], [-1.73, -2.48, 22.87], [-3.44, -3.68, 23.02], [-3.39, -5.1, 24.83], [-1.78, -1.22, 24.54], [-3.44, -0.34, 7.85], [-5.16, -6.14, 7.36], [-5.16, -7.3, 9.11], [-6.88, -8.51, 9.16], [-3.44, -0.0, 10.89], [-5.16, -6.09, 10.86], [-5.16, -7.3, 12.59], [-6.88, -8.51, 12.59], [-3.44, 0.0, 14.31], [-5.16, -6.08, 14.31], [-5.16, -7.3, 16.03], [-6.88, -8.51, 16.03], [-3.44, 0.0, 17.75], [-5.16, -6.08, 17.75], [-5.16, -7.3, 19.47], [-6.88, -8.51, 19.47], [-3.44, -0.03, 21.12], [-5.16, -6.06, 21.15], [-5.15, -7.29, 22.83], [-6.89, -8.5, 22.81], [-3.48, -0.33, 24.05], [-5.19, -6.14, 24.5], [-6.88, -0.34, 7.85], [-8.6, -6.14, 7.36], [-8.6, -7.3, 9.11], [-3.44, -8.51, 9.16], [-6.88, -0.0, 10.89], [-8.6, -6.09, 10.86], [-8.6, -7.3, 12.59], [-3.44, -8.51, 12.59], [-6.88, 0.0, 14.31], [-8.6, -6.08, 14.31], [-8.6, -7.3, 16.03], [-3.44, -8.51, 16.03], [-6.88, 0.0, 17.75], [-8.6, -6.08, 17.75], [-8.6, -7.3, 19.47], [-3.44, -8.51, 19.47], [-6.88, -0.0, 21.19], [-8.61, -6.06, 21.19], [-8.61, -7.28, 22.9], [-3.45, -8.49, 22.89], [-3.58, -9.55, 24.7], [-8.5, -6.24, 24.69], [-1.0, -1.1, 43.07], [-6.72, -3.05, 42.45], [-5.61, -1.1, 40.92], [-1.07, -1.1, 39.42], [-6.77, -3.05, 38.75], [-1.07, -1.1, 36.99], [-6.78, -3.05, 36.33], [-5.65, -1.11, 34.84], [-1.07, -1.1, 33.35], [-6.79, -3.05, 32.7], [-1.12, -1.12, 30.97], [-6.81, -3.06, 30.26], [-6.18, -1.2, 28.58], [-1.31, -1.08, 27.37], [-6.73, -3.89, 26.01], [-4.44, -3.05, 43.07], [-3.28, -5.0, 42.45], [-2.17, -3.05, 40.92], [-4.51, -3.05, 39.42], [-3.33, -4.99, 38.75], [-4.51, -3.05, 36.99], [-3.34, -4.99, 36.33], [-2.21, -3.05, 34.84], [-4.51, -3.05, 33.35], [-3.35, -5.0, 32.7], [-4.49, -2.99, 30.9], [-3.4, -4.97, 30.26], [-2.01, -3.15, 28.75], [-4.8, -3.0, 27.11], [-3.43, -4.65, 26.34], [-4.44, -6.94, 43.07], [-3.28, -8.89, 42.45], [-9.05, -6.94, 40.92], [-4.51, -6.94, 39.42], [-3.33, -8.89, 38.75], [-4.51, -6.94, 36.99], [-3.34, -8.89, 36.33], [-9.09, -6.94, 34.84], [-4.51, -6.94, 33.35], [-3.35, -8.89, 32.7], [-4.54, -6.9, 30.95], [-3.39, -8.89, 30.26], [-2.7, -6.98, 28.54], [-4.67, -6.94, 27.21], [-3.64, -8.92, 26.13], [-7.88, -5.0, 43.07], [-6.72, -6.94, 42.45], [-5.61, -4.99, 40.92], [-7.95, -5.0, 39.42], [-6.77, -6.94, 38.75], [-7.95, -4.99, 36.99], [-6.78, -6.94, 36.33], [-5.65, -5.0, 34.84], [-7.95, -4.99, 33.35], [-6.79, -6.94, 32.7], [-7.97, -5.08, 30.82], [-6.72, -6.96, 30.18], [-5.53, -4.75, 28.74], [-8.16, -5.05, 27.37], [-6.95, -7.08, 27.61], [-7.88, -8.89, 43.07], [-3.28, -1.1, 42.45], [-5.61, -8.88, 40.92], [-7.95, -8.89, 39.42], [-3.33, -1.1, 38.75], [-7.95, -8.89, 36.99], [-3.34, -1.1, 36.33], [-5.65, -8.89, 34.84], [-7.95, -8.89, 33.35], [-3.35, -1.1, 32.7], [-7.9, -8.89, 30.74], [-3.3, -1.11, 30.2], [-5.19, -8.92, 28.76], [-8.31, -8.84, 27.1], [-3.62, -0.96, 27.58]], "largest_force_eV_per_A": 0.063}, "run_times": ["structure search with the learned potential PET-MAD and D3 (163 atoms): 308 s on 16 vCPUs (AMD EPYC).", "r²SCAN+rVV10 potentials and edges of a bulk crystal in our DFT code, 2 runs (2 to 5 atoms): 4 to 6 s each on 16 vCPUs (AMD EPYC).", "HSE06 band edges of a bulk crystal in our DFT code, 2 runs (2 to 5 atoms): 6 to 7 s each on 16 vCPUs (AMD EPYC).", "r²SCAN+rVV10 relaxation of a slab in our DFT code, 3 runs (75 to 163 atoms): 75 to 266 s each on 16 vCPUs (Intel Xeon).", "r²SCAN+rVV10 single point of a slab in our DFT code, 3 runs (75 to 163 atoms): 47 to 168 s each on 16 vCPUs (Intel Xeon)."]}